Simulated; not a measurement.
{"property": "migration barrier, by several methods", "host": "GaAs", "host_structure": "zinc-blende", "defect": "interstitial Pt", "charge": 0, "unpaired_electrons": 0, "definition": "The highest point of the lowest path that was found on which the guest can travel without end in at least one direction, counted from the defect's lowest form (a form is a relaxed local minimum), at a fixed charge and spin. As for diffusion in equilibrium, the path needn't pass through that form, though a guest that starts there has to get out of it first. The guest may take a host atom's site while that atom stays beside it (within 3.3 Å for the lowest form, unless the path has a lower one, and about 4.7 Å on the way, or 0.3 Å more in the larger cell). It leaves out the energy to form the defect, and any trapping at others. That path is r²SCAN's, for travel in all three dimensions. A rough first look in r²SCAN tried the charges +2, +1 and 0, and set aside +2, for which it had no lowest form that held its carriers. This one was taken as the lowest of the rest over part of the gap. It needn't be the stable one at a given Fermi level.", "in_every_method": "The structures are r²SCAN's, in fixed supercells on the host's r²SCAN lattice, and the other methods' values are at those. A method shares the doubts of those that it builds on. There is no zero-point, thermal or spin–orbit term, and the two functionals have no added dispersion term. The values are for supercells with no spin polarisation, and a state with opposite moments on two parts of the defect can be lower.", "check_against_measurements": "The measured barriers were of guests and vacancies, mostly in silicon, all under 2.1 eV, and none of a halogen. RPA+ and CCSD(T) came no nearer than r²SCAN. The search can miss a lower form or path, which no later method would mend, and a measured barrier can include trapping or be along a harder direction.", "methods": [{"method": "r²SCAN", "program": "dft", "how": "Plane-wave PAW DFT, on the host's r²SCAN lattice, with the supercell fixed and all atoms free. Forms were relaxed from many starts and joined by climbing-image elastic bands, in r²SCAN at 420 eV, in 64 sites with 2×2×2 k-points. The search then went on from its low forms and hops in 216 sites with one mean-value k-point. In all it took 53 relaxations and 18 bands in r²SCAN. r²SCAN's barrier is from single points on the deciding structures, at 520 eV with 2×2×2 k-points. Those runs were made earlier, and aren't among the times below.", "known_error": "It missed 20 measured barriers in covalent semiconductors by 0.11 eV on average (at worst 0.75 too low).", "barrier_eV": 0.56}, {"method": "HSE06", "program": "dft", "how": "r²SCAN's value, plus the change from r²SCAN to HSE06 in self-consistent single points, in 64 sites at 520 eV with 2×2×2 k-points.", "known_error": "It missed 20 measured barriers in covalent semiconductors by 0.14 eV on average (at worst 0.76 too low).", "barrier_eV": 0.53}, {"method": "RPA+ on r²SCAN's orbitals", "program": "dft", "how": "r²SCAN's value, plus the change from r²SCAN to exact exchange with random-phase correlation and a local short-range correction, evaluated once on r²SCAN's orbitals. That is for the whole cell of 64 sites at 500 eV, without the cores' correlation, at the one k-point (½, ½, 0).", "known_error": "It missed 19 measured barriers in covalent semiconductors by 0.11 eV on average (at worst 0.78 too low). Another k-point moved its change by up to 0.24 eV in a test with a small gap, and by 0.03 or less in four others.", "barrier_eV": 0.54, "each_run_with_its_scf": ["31.2 minutes on 32 vCPUs, with 26 GiB", "33.0 minutes on 32 vCPUs, with 26 GiB"]}, {"method": "RPA+ on HSE06's orbitals", "program": "dft", "how": "HSE06's value, plus the change from HSE06 to exact exchange with random-phase correlation and a local short-range correction, evaluated once on HSE06's orbitals. That is for the whole cell of 64 sites at 500 eV, without the cores' correlation, at the one k-point (½, ½, 0).", "known_error": "It missed 20 measured barriers in covalent semiconductors by 0.11 eV on average (at worst 0.77 too low). Other k-points moved its change by up to 0.05 eV in five hops in Si and Ge.", "barrier_eV": 0.55, "each_run_with_its_scf": ["41.7 minutes on 32 vCPUs, with 33 GiB", "46.9 minutes on 32 vCPUs, with 33 GiB"]}, {"method": "CCSD(T) embedded in RPA+", "program": "dft", "how": "The value in RPA+ on HSE06's orbitals, plus the change when coupled cluster with singles, doubles and perturbative triples replaces it for a region around the defect, in the same cell and at the same k-point. It keeps about 8 to 11 virtual natural orbitals for each occupied one, with an MP2 correction for more. The rest of the crystal stays in RPA+.", "known_error": "It missed 20 measured barriers in covalent semiconductors by 0.11 eV on average (at worst 0.73 too low). A larger region or more virtual orbitals moved it by up to 0.03 eV in five simple closed-shell hops.", "why_null": "It wasn't run, since a region of whole shells, with all the nearest neighbours of the atoms that change, would have over about 48 occupied orbitals, the limit that was set for these machines' memory.", "barrier_eV": null}], "structures": {"about": "r²SCAN's places in the smaller cell, in Å, of the atoms near the change, at the minimum and then at the saddle, where like atoms are paired by nearness. The saddle needn't lie beside the minimum, so the arrows needn't show a single hop, and an atom's periodic image may be nearer to the guest than the place that is shown.", "unit_cell_ang": [[5.667, 0.0, 0.0], [0.0, 5.667, 0.0], [0.0, 0.0, 5.667]], "supercell_ang": [[0.0, -11.334, 0.0], [-11.334, 0.0, 0.0], [0.0, 0.0, -11.334]], "atoms": ["Pt 0.00 0.00 0.00 → -0.73 0.71 0.31", "Ga -2.23 -0.72 -0.72 → -2.26 -0.83 -0.78", "Ga 0.77 2.26 -0.71 → 0.84 2.28 -0.75", "Ga 0.77 -0.71 2.26 → 0.69 -0.64 2.14", "As -0.72 0.80 -2.26 → -0.70 0.74 -2.20", "As -0.72 -2.26 0.80 → -0.74 -2.15 0.74", "As 2.29 0.78 0.78 → 2.20 0.79 0.74", "Ga -2.07 2.12 2.12 → -2.07 2.12 2.14", "As -3.57 0.73 0.73 → -3.58 0.69 0.74", "As -0.68 3.61 0.73 → -0.65 3.63 0.74"]}, "run_times": ["r²SCAN single point, in the DFT code, 2 runs (65 atoms): 36 to 39 s each on 16 vCPUs (AMD EPYC).", "HSE06 single point, in the DFT code, 2 runs (65 atoms): 155 to 189 s each on 16 vCPUs (AMD EPYC).", "RPA+ single point on r²SCAN's orbitals, in the DFT code, 2 runs (65 atoms): 1,872 to 1,978 s each on 32 vCPUs (AMD EPYC).", "RPA+ single point on HSE06's orbitals, in the DFT code, 2 runs (65 atoms): 2,503 to 2,813 s each on 32 vCPUs (AMD EPYC)."]}